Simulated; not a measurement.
{"formula": "Ba3Lu2UO9", "space_group": "P-3m1", "property": "Bader charges", "method": {"name": "r²SCAN, with Bader's analysis of the density", "program": "our DFT code", "known_error": "In our tests on over 100 crystals, our DFT code's and VASP's mean charges of an element differed by 0.01 e in the median, and by about 0.3 e at most, in perchlorates, where our DFT code's match a calculation with all the electrons."}, "notes": ["Sites are numbered by element in the order of the structure's list, and are given only where an element's atoms differ by 0.05 e or more.", "A Bader charge is not an oxidation state: in a salt it's usually smaller, and in an alloy it also counts how the atoms share the space.", "Our own script averages the atoms' charges, and gives any maximum of the density on a bond between two like atoms of a non-metal or metalloid to those atoms.", "The values leave out spin–orbit coupling.", "The remaining notes are on the crystal's structure and ground state.", "Where empty 5f levels set the gap, that in r²SCAN can be far narrower than a hybrid functional's, and we haven't tested it against measurement.", "With spin–orbit coupling a gap in r²SCAN is usually too narrow, so it needn't be nearer the real one than the gap without."], "structure": {"cell": {"a": 6.091, "c": 7.496}, "sites": [["Ba", "1a", 0, 0, 0], ["Ba", "2d", "1/3", "2/3", 0.3074], ["Lu", "2d", "1/3", "2/3", 0.8394], ["U", "1b", 0, 0, 0.5], ["O", "3e", 0.5, 0, 0], ["O", "6i", 0.1608, 0.8392, 0.6607]], "relaxed_in": "r²SCAN", "starting_structure": "a guess, made by putting other elements into another crystal's structure, and relaxing or resizing it with learned potentials"}, "values": {"mean_charges_e": {"Ba": 1.59, "Lu": 2.16, "U": 2.93, "O": -1.34}, "charges_of_unlike_sites_e": {"O1": -1.44, "O2": -1.28}, "mean_basin_volumes_Å3": {"Ba": 24.0, "Lu": 11.4, "U": 13.7, "O": 14.7}}, "ground_state": {"method": "r²SCAN", "program": "our DFT code", "energy_above_hull_meV_per_atom": 0, "magnetic_order": "none"}, "run_times": {"this_property": ["Our DFT code, r²SCAN single point with Bader charges (15 atoms, 144 k-points): 52 s on 4 vCPUs (Intel Xeon)."]}}